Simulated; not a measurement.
{"series": "Local modes of Mg_Si–H_i in 4H-SiC, by charge", "what_changes": "the charge", "about": "These values are gathered from the members' own records, and the series may have further members that aren't given here. A pair of members is compared in the methods that have both. The methods disagree on it if two put it in opposite orders, each by more than any stated margin, and it's otherwise too close to tell if one is within that margin. Signs are counted likewise. A percentage is null where the mean size is within the margin. Agreement between methods doesn't show that they're right.", "quantities": [{"quantity": "the harmonic wavenumber of the highest local vibrational mode of the defect's light atoms and their neighbours, in cm⁻¹", "methods_and_checks": ["Plane-wave PAW DFT in VASP, by finite displacements, in cells of 64 to 224 sites. Each method relaxes the defect itself, on one fixed lattice. A mode counts as local only outside the host's phonon bands, so a defect with none may still vibrate faster than one whose mode lies in a gap between them. Another method's value is for the mode that is highest in r²SCAN, though it may not be that method's own highest. It's r²SCAN's value times their ratio, which may be from a smaller cell or fewer k-points. A small v is a vacancy. For modes of H, r²SCAN passed a check against 43 measured lines, mostly stretches, in Si, Ge, III–V and II–VI compounds and oxides. Taking the anharmonic fundamental where one is given, it was 3.3% off on average and 12% at worst, and its changes between defects in one host were 15% off, with the right sign in all 61 that were over 3%. Ten of those stretches have only a harmonic value, which was 5% too high on average. With the same anharmonic shifts, HSE06 was about 4% off (mostly too high), PBEsol 6% (mostly too low) and RPBE 3%."], "members": [{"member": "-1", "note": "In r²SCAN it lies 227% above the host's phonon bands. The light atom with the largest share is H (94%), which is nearest to C at 1.09 Å and Mg at 1.73 Å.", "r²SCAN": 3131.0, "HSE06": 3139.0, "PBEsol": 2829.0, "RPBE": 2957.0}, {"member": "0", "note": "In r²SCAN it lies 235% above the host's phonon bands. The light atom with the largest share is H (94%), which is nearest to C at 1.08 Å and Mg at 1.74 Å. A small gap between its levels may soften it.", "r²SCAN": 3200.0, "HSE06": 3215.0, "RPBE": 3020.0}], "agreement": {"margin": 10.0, "all methods": {"on_each_member's_sign": {"agree": 2, "disagree": 0}, "on_each_pair's_order": {"agree": 1, "disagree": 0}}, "HSE06 against r²SCAN": {"on_each_member's_sign": {"agree": 2, "disagree": 0}, "on_each_pair's_order": {"agree": 1, "disagree": 0}, "mean_difference": 11.5, "mean_absolute_difference_as_percent_of_the_mean_size": 0.4, "mean_absolute_difference_in_changes_between_members_as_percent_of_their_mean_size": 10.1}, "RPBE against r²SCAN": {"on_each_member's_sign": {"agree": 2, "disagree": 0}, "on_each_pair's_order": {"agree": 1, "disagree": 0}, "mean_difference": -177.0, "mean_absolute_difference_as_percent_of_the_mean_size": 5.6, "mean_absolute_difference_in_changes_between_members_as_percent_of_their_mean_size": 8.7}}}]}